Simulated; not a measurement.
{"subject": "a clean grain boundary", "material": "TaC (rock salt)", "boundary": "Σ21 (4-21)[11-2] symmetric tilt boundary", "method": "Plane-wave PAW DFT in our DFT code, at 0 K, without vibrations or spin–orbit coupling. The cell is a periodic bicrystal of 100 atoms, with two equivalent boundaries about 13 Å apart. r²SCAN relaxed its atoms (to 0.01 eV/Å, from a shaken start in place of the program's test for saddles) and its third vector, with the other two held at r²SCAN's bulk lattice. The boundary's energy is the bicrystal's excess over the perfect crystal, on the same k-points in the plane. The work of separation is the energy to part one boundary into two faces in 2 times its repeat, so it has no plastic work and no larger reconstruction. The faces are as the cut leaves them, and may keep part of the boundary. They may also be rough, or rebuild within that repeat as they relax. r²SCAN relaxed the faces on a coarser mesh, and their energy is on one as fine as the bicrystal's. The values in PBEsol and RPBE are single points on r²SCAN's structures, scaled evenly to each method's own bulk volume. The bicrystal's mesh has 80 k-points, a Gaussian smearing of 0.15 eV is extrapolated to none, and the smooth cutoff's middle is 450 eV in r²SCAN, 450 eV in PBEsol and 450 eV in RPBE. The search for lower electronic states was on for these energies.", "search": "Potentials only proposed the structures. 1,680 trials, many with annealing, varied the grains' slide and the boundary's number of atoms, in repeats of up to 2 coincidence cells, at the crystal's own composition. Most ran on the learned potential NEP89, and the learned potential PET-MAD ranked the best. The first two searches, which were independent, ended on the same energy. r²SCAN relaxed 4 candidates, and this is the lowest that ended soundly, or the simplest within 0.003 J/m² plus 0.7% of it. The cut is the weaker in r²SCAN of the two weakest that the potential found in 718 trials, in the boundary's own repeat and a larger one. It tried flat and wavy cuts, and others from annealing which side each atom goes to, on a fitted count of broken bonds.", "lab_check": "Our energies of conducting compounds' boundaries have no lab check, as we found no usable measurement.", "our_tests": "These are of samples from all our crystals. Of 62 boundaries searched again, about three times as long and from other seeds, 4 fell by 3 to 5% in energy and no other by over 1%. In 30, grains 1.7 times as thick changed the energy by 1.3% on average (at most 6.5%), and the excess volume by 0.03 Å (10% of its mean). Relaxing 13 again, with no symmetry and the program's own tolerances and test for saddles, left 12 within 0.5%, while one grain of the other transformed. On six, VASP's r²SCAN was within 3% of our DFT code's in the work of separation, and in the energy within 4%, or 0.003 J/m² for a twin of 0.02.", "doubts": ["Its work of separation is an upper bound, as a larger repeat or a further search may find a weaker cut."], "geometry": {"relation": "The upper grain is the lower one turned by 180° about the boundary's normal.", "disorientation_deg": 44.4, "lower_grain's_directions": {"x": "[11-2]", "y": "[132]"}, "r²SCAN_lattice_constants_A": [4.462, 4.462, 4.462], "in_series": ["symmetric tilt about [11-2], at 44.4° (the tilt angle, which is 0° on (1-10))"]}, "boundary_energy_J_m2": {"r²SCAN": 2.604, "PBEsol": 2.723, "RPBE": 2.404}, "work_of_separation_J_m2": {"r²SCAN": 3.19, "PBEsol": 3.6, "RPBE": 2.59}, "agreement": "The methods agree on the sign of the boundary's energy, and span 12% of r²SCAN's value. The methods agree on the sign of the work of separation, and span 32% of r²SCAN's value.", "r²SCAN_plain_faces": {"about": "r²SCAN relaxed the perfect crystal's slab, 14 Å thick or more and in its smallest repeat, at the flat cut on this plane that the potential found weakest. Where the grains' planes differ, it's the mean of their two slabs. The work to those faces is the work of that cleaving less the boundary's energy.", "work_of_cleaving_the_perfect_crystal_J_m2": 5.98, "work_of_separation_to_those_faces_J_m2": 3.38}, "r²SCAN_form": {"about": "A bond joins unlike atoms within 2.79 Å, so any between like atoms go uncounted. An atom is disturbed if its nearest shells, of twelve or more atoms, lie, as a root mean square, over a tenth of the shortest bond from their places in either grain. A hole's radius is the distance from its middle to the nearest nucleus. Counts are for one boundary.", "excess_volume_A3_per_A2": 0.45, "repeat_in_coincidence_cells": 1, "repeat's_area_A2": 45.6, "the_boundary's_plane_is": "a mirror", "disturbed_atoms_per_nm2": 48.2, "net_bonds_missing_per_nm2": 17.5, "bonds_cut_in_separation_per_nm2": 17.5, "shortest_distances_A": {"bicrystal": {"C–C": 1.52, "C–Ta": 2.03, "Ta–Ta": 2.57}, "bulk": {"C–C": 3.16, "C–Ta": 2.23, "Ta–Ta": 3.16}}, "roomiest_hole's_radius_A": {"bicrystal": 2.17, "bulk": 1.93}}, "r²SCAN_sites": {"about": "The 12 most disturbed of the boundary's unlike sites, and then the bulk's.", "columns": ["element", "height_over_the_boundary_A", "in_each_repeat", "bonds", "shortest_bond_A", "mean_bond_A", "voronoi_volume_A3", "bader_charge_e"], "rows": [["Ta", 0.0, 1, 5, 2.13, 2.19, 13.5, 1.72], ["C", 0.0, 1, 5, 2.14, 2.22, 13.0, -1.76], ["Ta", 0.0, 1, 5, 2.14, 2.23, 13.0, 2.02], ["C", 0.0, 1, 5, 2.13, 2.38, 14.1, -1.77], ["Ta", 1.28, 2, 5, 2.03, 2.21, 11.8, 1.61], ["C", 0.76, 2, 5, 2.2, 2.31, 10.8, -1.4], ["Ta", 1.55, 2, 5, 2.13, 2.24, 13.2, 1.63], ["C", 1.47, 2, 5, 2.15, 2.19, 12.5, -1.79], ["Ta", 1.86, 2, 6, 2.18, 2.25, 11.3, 2.05], ["C", 1.89, 2, 6, 2.14, 2.2, 10.7, -2.07], ["Ta", 2.46, 2, 5, 2.16, 2.21, 12.0, 1.88], ["C", 2.36, 2, 5, 2.13, 2.22, 12.2, -1.92], ["Ta", "bulk", null, 6, 2.23, 2.23, 11.1, 2.01], ["C", "bulk", null, 6, 2.23, 2.23, 11.1, -2.01]]}, "r²SCAN_other_forms": [{"repeat_in_coincidence_cells": 1, "boundary_energy_J_m2": 2.714, "excess_volume_A3_per_A2": 0.45}, {"repeat_in_coincidence_cells": 1, "boundary_energy_J_m2": 2.768, "excess_volume_A3_per_A2": 0.34}], "r²SCAN_structure": {"about": "The relaxed bicrystal, in Cartesian Å. One boundary lies at z = 12.62, and the other at about 0.", "cell": [[5.465, 0.0, 0.0], [0.0, 8.347, 0.0], [0.0, 0.0, 25.233]], "atoms": ["C 5.28 2.26 0.00", "C 4.43 5.26 0.00", "Ta 2.50 6.19 0.00", "Ta 1.69 1.25 0.00", "C 0.86 7.70 0.76", "Ta 3.63 3.59 1.28", "C 1.83 4.77 1.47", "Ta 4.50 0.59 1.55", "Ta 0.01 5.91 1.86", "C 2.68 1.77 1.89", "C 3.63 7.17 2.36", "Ta 0.96 3.02 2.46", "Ta 1.82 0.02 2.84", "C 4.58 4.19 2.98", "C 5.45 1.18 3.37", "Ta 2.77 5.50 3.39", "C 0.91 6.57 3.85", "Ta 3.64 2.33 3.90", "C 1.82 3.58 4.37", "Ta 4.59 7.73 4.37", "Ta 5.44 4.78 4.82", "C 2.72 0.58 4.83", "Ta 0.86 1.74 5.31", "C 3.66 5.97 5.36", "Ta 1.84 7.15 5.80", "C 4.55 2.98 5.83", "C 0.00 0.00 6.31", "Ta 2.73 4.17 6.31", "C 0.92 5.36 6.79", "Ta 3.63 1.20 6.82", "C 1.81 2.38 7.25", "Ta 4.60 6.60 7.30", "C 2.74 7.76 7.79", "Ta 0.03 3.57 7.80", "Ta 0.87 0.61 8.24", "C 3.65 4.77 8.25", "Ta 1.83 6.02 8.72", "C 4.55 1.77 8.77", "Ta 2.70 2.85 9.23", "C 0.01 7.16 9.25", "C 0.89 4.16 9.64", "Ta 3.65 8.33 9.77", "Ta 4.51 5.33 10.15", "C 1.83 1.18 10.25", "C 2.78 6.58 10.73", "Ta 5.45 2.44 10.76", "Ta 0.97 7.76 11.07", "C 3.64 3.58 11.15", "Ta 1.83 4.75 11.33", "C 4.60 0.65 11.86", "C 0.19 6.09 12.62", "C 1.03 3.09 12.62", "Ta 2.96 2.16 12.62", "Ta 3.78 7.10 12.62", "C 4.60 0.65 13.37", "Ta 1.83 4.75 13.90", "C 3.64 3.58 14.08", "Ta 0.97 7.76 14.17", "Ta 5.45 2.44 14.47", "C 2.78 6.58 14.50", "C 1.83 1.18 14.98", "Ta 4.51 5.33 15.08", "Ta 3.65 8.33 15.46", "C 0.89 4.16 15.59", "C 0.01 7.16 15.99", "Ta 2.70 2.85 16.01", "C 4.55 1.77 16.46", "Ta 1.83 6.02 16.51", "C 3.65 4.77 16.98", "Ta 0.87 0.61 16.99", "Ta 0.03 3.57 17.43", "C 2.74 7.76 17.45", "Ta 4.60 6.60 17.93", "C 1.81 2.38 17.98", "Ta 3.63 1.20 18.42", "C 0.92 5.36 18.44", "C 0.00 0.00 18.93", "Ta 2.73 4.17 18.93", "C 4.55 2.98 19.41", "Ta 1.84 7.15 19.43", "C 3.66 5.97 19.87", "Ta 0.86 1.74 19.92", "C 2.72 0.58 20.40", "Ta 5.44 4.78 20.42", "Ta 4.59 7.73 20.86", "C 1.82 3.58 20.87", "Ta 3.64 2.33 21.34", "C 0.91 6.57 21.39", "Ta 2.77 5.50 21.84", "C 5.45 1.18 21.86", "C 4.58 4.19 22.26", "Ta 1.82 0.02 22.39", "Ta 0.96 3.02 22.77", "C 3.63 7.17 22.87", "C 2.68 1.77 23.35", "Ta 0.01 5.91 23.38", "Ta 4.50 0.59 23.68", "C 1.83 4.77 23.77", "Ta 3.63 3.59 23.95", "C 0.86 7.70 24.48"]}, "notes_on_the_results": {"doubts": ["In r²SCAN the cleaved cell is spin-polarised."]}, "run_times": ["search for the boundary's low forms, on the learned potential NEP89 (in LAMMPS) and the learned potential PET-MAD, 2 runs: 1,082 to 1,094 s each on 16 vCPUs (Intel Xeon).", "r²SCAN relaxation of the bulk, in our DFT code (2 atoms): 16 s on 16 vCPUs (AMD EPYC).", "r²SCAN relaxation of one form of the boundary, with single points of it and of the perfect crystal, in our DFT code, 3 runs (100 to 104 atoms): 662 to 1,669 s each on 16 vCPUs (AMD EPYC, Intel Xeon).", "r²SCAN relaxation of one form of the boundary, with single points of it and of the perfect crystal, in our DFT code (196 atoms): 3,345 s on 32 vCPUs (Intel Xeon).", "r²SCAN single points of the bicrystal and the perfect crystal, in our DFT code, 3 runs (100 to 104 atoms): 52 to 73 s each on one H100.", "search for the weakest cut, on the learned potential PET-MAD, 2 runs (100 to 200 atoms): 135 to 197 s each on 16 vCPUs (AMD EPYC).", "r²SCAN relaxation and single point of the cleaved cell, in our DFT code, 5 runs (58 to 200 atoms): 44 to 608 s each on one H100.", "search for the weakest cut, by annealing on broken bonds and then on the learned potential PET-MAD, 2 runs (100 to 200 atoms): 163 to 216 s each on 16 vCPUs (AMD EPYC, Intel Xeon).", "PBEsol relaxation of the bulk, in our DFT code (2 atoms): 16 s on 16 vCPUs (AMD EPYC).", "PBEsol single points of the bicrystal and the perfect crystal, in our DFT code (100 atoms): 35 s on one H100.", "PBEsol single point of the cleaved cell, in our DFT code (200 atoms): 90 s on one H100.", "RPBE relaxation of the bulk, in our DFT code (2 atoms): 18 s on 16 vCPUs (AMD EPYC).", "RPBE single points of the bicrystal and the perfect crystal, in our DFT code (100 atoms): 48 s on one H100.", "RPBE single point of the cleaved cell, in our DFT code (200 atoms): 129 s on one H100.", "search for the perfect crystal's weakest flat cut, on the learned potential PET-MAD (58 atoms): 36 s on 8 vCPUs (AMD EPYC)."]}